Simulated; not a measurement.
{"material": "C2/m Al₂O₃(100) on P-4m2 HgCdTe₂(001) [zincblende (100)]", "family": "junctions of semiconductors and insulators", "design": {"substrate": "HgCdTe2", "film": "Al2O3 C2/m", "fit": 1}, "method": "One abrupt interface between two stoichiometric slabs in vacuum, at 0 K, with the film strained to the substrate. Indices are on the axes of each space group's standard setting. Each crystal was relaxed beforehand in r²SCAN+rVV10 in VASP. The learned potential PET-MAD ranked its faces and endings, and with D3 chose the arrangement, and but for magnetic metals and some other magnets set the film's thinning and inner displacements and each slab's far face, which DFT holds as they are. r²SCAN+rVV10 in our DFT code (PAW, 480 eV, dipole correction) relaxed up to 6 Å on each side of the interface, and the same atoms of each slab alone, for up to three pairs of endings. The values are those of the pair with the highest work of separation less the cost of its two cuts, which is the potential's less what the bare slabs gain in DFT. Band edges are those of the unstrained bulk crystals in HSE06, plus any spin–orbit shift from r²SCAN in VASP, lined up by the atoms' potentials in each slab's middle, and followed to the interface along any field there.", "check_against_measurements": {"summary": "The valence offsets were compared with published measurements on 103 pairs, whatever face was measured, and the conduction offsets on 40, many of them derived from measured gaps. They were 0.91 and 0.93 eV off (root mean square). Half of the valence offsets were within 0.38 eV, but 19 missed by over 1 eV, and the worst by 3.9 eV. Sorted afterwards, those with a face that is said to be made neutral by a partly filled plane, or with a warning of a field, did no better than predicting no change, and those with a gap of over 6 eV were about 1.2 eV off. The work and the dipole are unchecked. About a fifth of the library was added after this comparison: most of its magnets, ordered alloys and semimetals, every crystal of over 24 atoms, and those with Pr, Nd or a noble gas.", "properties": {"valence offset": {"bar": "missed, with a mean error in a change of 0.92 eV, against a bar of 0.35 and 1.76 for predicting no change", "least_change_taken_as_resolved": "0.95 eV"}, "conduction offset": {"bar": "missed, with a mean error in a change of 0.70 eV, against a bar of 0.35 and 1.42 for predicting no change", "least_change_taken_as_resolved": "0.95 eV"}}}, "warnings": ["Spin–orbit coupling may close or invert HgCdTe₂'s gap, which these edges don't allow for, so they may be out by a few tenths of an eV.", "Under this face, HgCdTe₂'s ordered cell has planes with unlike shares of Hg and Cd, where a random alloy's are alike. So its bare levels and the values belong to this ordering and ending, and needn't be the alloy's.", "HgCdTe₂ is a small ordered cell, which stands for a crystal whose mixed atoms are usually disordered. Its gap and band edges may differ from a random one's by a few tenths of an eV.", "Nothing tests how far the two crystals would react in time, or whether this interface could be grown. Other faces, endings or oxygen contents can give very different values."], "caution": "Some of these results are doubtful; see the notes after them.", "substrate": {"formula": "HgCdTe2", "space_group": "P-4m2", "lattice_lengths_A": [4.609, 4.609, 6.555], "face": "(001)", "cells_in_the_ending": 2, "outer_planes_before_relaxing": "Hg, Te₂ at 1.6 Å", "on_the_relaxed_bare_face": "each element's outermost atom lies at a depth of 0.0 Å for Hg, 0.1 Å for Te and 1.8 Å for Cd", "hse06_gap_eV": 0.43, "r2scan_rvv10_gap_without_spin_orbit_coupling_eV": 0.29, "spin_orbit_coupling_included": true, "bare_ionisation_energy_eV": 5.08, "bare_electron_affinity_eV": 4.64}, "film": {"formula": "Al2O3", "space_group": "C2/m", "lattice_lengths_A": [11.754, 2.903, 5.61], "face": "(100)", "cells_in_the_ending": 1, "outer_planes_before_relaxing": "AlO₂, Al at 0.9 Å, O₂ at 2.0 Å", "on_the_relaxed_bare_face": "each element's outermost atom lies at a depth of 0.0 Å for O and 0.3 Å for Al", "note": "The lattice lengths are the unstrained crystal's, and the bare levels the strained film's.", "hse06_gap_eV": 6.64, "r2scan_rvv10_gap_without_spin_orbit_coupling_eV": 5.57, "spin_orbit_coupling_included": false, "bare_ionisation_energy_eV": 7.92, "bare_electron_affinity_eV": 1.28}, "fit": "5 cells of Al₂O₃(100) on 4 of HgCdTe₂(001), with [011] along [110], in 85.0 Å² and 264 atoms; the film is strained by +3.9% and +0.4% in the plane and −2.5% along its normal", "values": {"valence_offset_eV": -3.01, "conduction_offset_eV": 3.2, "work_of_separation_J_per_m2": 0.27, "shortest_distance_across_A": 3.02, "interface_dipole_eV": -0.17, "alignment": "straddling (type I), with the lower conduction edge in HgCdTe₂ and the higher valence edge in HgCdTe₂"}, "standard_errors": {}, "definitions": {"valence_offset_eV": "The film's valence edge less the substrate's.", "conduction_offset_eV": "The film's conduction edge less the substrate's.", "work_of_separation_J_per_m2": "The energy to part the interface into two relaxed slabs, with the film still strained.", "shortest_distance_across_A": "The shortest distance between an atom of the substrate and one of the film.", "interface_dipole_eV": "How far joining raises the film's levels against the substrate's, from where a common vacuum level puts them."}, "search": ["the learned potential PET-MAD, with D3's dispersion, relaxed 32 placings, and has a work of separation of 0.23 J/m² for this one", "HgCdTe₂(001) is made neutral by a partly filled outer plane, and ends, before relaxing and in 2 cells of its face, in Hg, Te₂ at 1.6 Å", "Al₂O₃ ends, before relaxing and in one cell of its face, in AlO₂, Al at 0.9 Å, O₂ at 2.0 Å", "HgCdTe₂'s indices are on its ordered cell's axes, and its (001) is the (100) face of its parent zincblende"], "other_endings": [], "bonding": "shortest distance across 3.02 Å (O–Hg, the film's atom first); contacts within 1.17 times their covalent radii and 0.7 Å of both atoms' shortest: none", "structure": {"cell_A": [[4.609, 4.609, 0.0], [-9.218, 9.218, 0.0], [0.0, 0.0, 60.48]], "symbols": "Hg Te Te Cd Cd Te Te Hg Hg Te Te Cd Cd Te Te Hg Hg Te Te Cd Cd Te Te Hg Hg Te Te Cd Cd Te Te Hg Hg Te Te Cd Cd Te Te Hg Hg Te Te Cd Cd Te Te Hg Hg Te Te Cd Cd Te Te Hg Hg Te Te Cd Cd Te Te Hg O O Al Al O O Al Al O O O O Al Al O O Al Al O O O O Al Al O O Al Al O O O O Al Al O O Al Al O O O O Al Al O O Al Al O O O O Al Al O O Al Al O O O O Al Al O O Al Al O O O O Al Al O O Al Al O O O O Al Al O O Al Al O O O O Al Al O O Al Al O O O O Al Al O O Al Al O O O O Al Al O O Al Al O O O O Al Al O O Al Al O O O O Al Al O O Al Al O O O O Al Al O O Al Al O O O O Al Al O O Al Al O O O O Al Al O O Al Al O O O O Al Al O O Al Al O O O O Al Al O O Al Al O O O O Al Al O O Al Al O O", "substrate_atoms": 64, "positions_from_the_learned_potential_A": [[0.0, 0.0, 6.77], [0.0, 6.58, 6.88], [-0.0, 2.63, 6.89], [-6.91, 11.51, 8.58], [2.3, 6.9, 8.58], [2.32, 4.6, 10.22], [-2.32, 4.6, 10.21], [0.0, 0.0, 11.86], [0.0, 4.61, 11.86], [-0.0, 6.91, 13.51], [0.0, 2.3, 13.51], [2.3, 2.3, 15.14], [2.3, 6.91, 15.14], [2.3, 4.61, 16.77], [-2.3, 4.61, 16.77], [0.0, 0.0, 18.42], [0.0, 4.61, 18.42], [-0.0, 6.91, 20.06], [0.0, 2.3, 20.06], [2.3, 2.3, 21.7], [2.3, 6.91, 21.7], [2.3, 4.61, 23.33], [-2.3, 4.61, 23.33], [0.0, 0.0, 24.97], [0.0, 4.61, 24.97], [-0.03, 6.9, 26.6], [0.01, 2.32, 26.61], [2.3, 2.3, 28.28], [-2.32, 2.33, 28.21], [2.62, 4.65, 29.9], [-2.64, 4.58, 29.94], [-0.01, 4.58, 30.18], [-4.61, 4.61, 6.77], [-4.61, 11.19, 6.88], [-4.61, 7.24, 6.89], [-2.3, 6.91, 8.58], [-2.31, 11.51, 8.58], [-2.29, 9.21, 10.22], [-6.93, 9.21, 10.21], [-4.61, 4.61, 11.86], [-4.61, 9.22, 11.86], [-4.61, 11.52, 13.51], [-4.61, 6.91, 13.51], [-2.3, 6.91, 15.14], [-2.3, 11.52, 15.14], [-2.3, 9.22, 16.77], [-6.91, 9.22, 16.77], [-4.61, 4.61, 18.42], [-4.61, 9.22, 18.42], [-4.61, 11.52, 20.06], [-4.61, 6.91, 20.06], [-2.3, 6.91, 21.7], [-2.3, 11.52, 21.7], [-2.3, 9.22, 23.33], [-6.91, 9.22, 23.33], [-4.61, 4.61, 24.97], [-4.61, 9.22, 24.97], [-4.62, 11.51, 26.61], [-4.58, 6.93, 26.61], [-2.31, 6.91, 28.3], [-2.3, 11.5, 28.21], [-1.97, 9.24, 29.93], [-7.23, 9.17, 29.9], [-4.6, 9.22, 30.16], [-1.06, 6.18, 53.71], [-4.61, 4.73, 53.69], [-5.6, 6.38, 53.45], [-0.53, 7.75, 52.95], [-1.92, 8.2, 51.95], [-5.59, 6.4, 51.64], [-4.22, 5.9, 50.68], [-1.89, 8.29, 50.08], [-0.12, 8.97, 49.97], [-0.94, 6.53, 49.89], [-1.94, 8.14, 48.16], [0.01, 4.75, 48.06], [-0.99, 6.36, 48.0], [-1.42, 9.66, 47.32], [-0.06, 9.15, 46.34], [-0.96, 6.47, 46.15], [-2.36, 6.88, 45.18], [-4.64, 4.65, 44.5], [-5.64, 6.26, 44.43], [0.92, 7.48, 44.34], [-0.09, 9.08, 42.6], [-0.91, 6.61, 42.5], [-1.91, 8.23, 42.43], [-4.18, 6.0, 41.75], [-5.58, 6.41, 40.78], [-1.88, 8.33, 40.59], [-0.51, 7.82, 39.62], [-2.79, 5.59, 38.94], [-1.02, 6.28, 38.87], [-4.6, 4.74, 38.78], [-5.61, 6.34, 37.04], [0.95, 7.59, 36.96], [-0.05, 9.19, 36.85], [-2.32, 6.97, 36.26], [-0.95, 6.46, 35.3], [-4.63, 4.67, 34.98], [-3.25, 4.19, 33.98], [-0.95, 6.5, 33.49], [0.82, 7.21, 33.23], [0.04, 4.83, 33.19], [1.71, 5.26, 53.71], [-1.85, 3.81, 53.69], [-2.83, 5.46, 53.45], [2.23, 6.83, 52.95], [0.85, 7.28, 51.95], [-2.83, 5.48, 51.64], [-1.46, 4.98, 50.68], [0.88, 7.37, 50.08], [-1.97, 3.44, 49.97], [1.83, 5.61, 49.89], [0.82, 7.22, 48.16], [2.77, 3.83, 48.06], [1.77, 5.44, 48.0], [-3.27, 4.13, 47.32], [-1.9, 3.62, 46.34], [1.8, 5.55, 46.15], [0.4, 5.95, 45.18], [-1.88, 3.72, 44.5], [-2.88, 5.34, 44.43], [-0.92, 1.95, 44.34], [-1.93, 3.55, 42.6], [1.86, 5.69, 42.5], [0.86, 7.31, 42.43], [-1.42, 5.08, 41.75], [-2.82, 5.49, 40.78], [0.89, 7.41, 40.59], [2.25, 6.9, 39.62], [-0.03, 4.67, 38.94], [1.74, 5.36, 38.87], [-1.84, 3.81, 38.78], [-2.84, 5.43, 37.04], [-0.9, 2.06, 36.96], [-1.89, 3.66, 36.86], [0.44, 6.05, 36.26], [1.81, 5.55, 35.29], [-1.87, 3.74, 34.98], [-0.49, 3.26, 33.99], [1.83, 5.56, 33.47], [-1.01, 1.69, 33.23], [2.81, 3.92, 33.26], [-4.75, 13.55, 53.71], [0.92, 2.89, 53.69], [-0.07, 4.54, 53.45], [0.39, 1.3, 52.95], [-1.0, 1.75, 51.95], [-0.06, 4.55, 51.64], [1.31, 4.06, 50.68], [-0.97, 1.84, 50.08], [0.8, 2.52, 49.97], [-0.02, 0.07, 49.89], [-1.02, 1.69, 48.16], [-3.68, 12.12, 48.06], [-4.68, 13.74, 48.0], [-0.5, 3.21, 47.32], [0.86, 2.7, 46.34], [4.57, 4.62, 46.15], [3.17, 5.03, 45.18], [0.89, 2.8, 44.5], [-0.11, 4.42, 44.43], [-7.38, 10.24, 44.34], [0.83, 2.63, 42.6], [0.01, 0.16, 42.5], [-0.99, 1.78, 42.43], [1.35, 4.16, 41.75], [-0.05, 4.57, 40.78], [-0.96, 1.88, 40.59], [0.41, 1.37, 39.62], [2.74, 3.75, 38.94], [-4.71, 13.66, 38.87], [0.93, 2.89, 38.78], [-0.08, 4.5, 37.04], [-7.34, 10.35, 36.96], [0.87, 2.74, 36.86], [3.2, 5.12, 36.25], [4.58, 4.63, 35.29], [0.89, 2.83, 34.99], [2.28, 2.35, 34.02], [-0.03, 0.04, 33.48], [-7.47, 9.99, 33.28], [-3.65, 12.22, 33.22], [-6.59, 8.02, 53.71], [-5.54, 11.18, 53.69], [2.7, 3.61, 53.45], [-6.06, 9.6, 52.95], [-7.45, 10.05, 51.95], [2.7, 3.63, 51.64], [-5.14, 12.36, 50.68], [-7.42, 10.14, 50.08], [-5.66, 10.82, 49.97], [-6.47, 8.37, 49.89], [-7.47, 9.98, 48.16], [-5.52, 6.59, 48.06], [-6.52, 8.21, 48.0], [2.26, 2.29, 47.32], [-5.59, 11.0, 46.34], [-6.49, 8.31, 46.15], [-7.9, 8.72, 45.18], [-5.56, 11.1, 44.5], [2.66, 3.5, 44.43], [-4.61, 9.32, 44.34], [-5.62, 10.93, 42.6], [-6.44, 8.46, 42.5], [-7.44, 10.07, 42.43], [-5.1, 12.45, 41.75], [2.71, 3.64, 40.78], [-7.41, 10.18, 40.59], [-6.04, 9.66, 39.62], [-3.71, 12.04, 38.94], [-6.55, 8.13, 38.87], [-5.53, 11.19, 38.78], [2.69, 3.58, 37.04], [-4.58, 9.43, 36.97], [-5.58, 11.03, 36.86], [-7.85, 8.81, 36.25], [-6.48, 8.32, 35.28], [-5.54, 11.11, 34.99], [-4.17, 10.65, 33.99], [-6.49, 8.34, 33.47], [-4.69, 9.08, 33.2], [-5.48, 6.7, 33.22], [-3.82, 7.1, 53.71], [-2.77, 10.26, 53.69], [-3.76, 11.91, 53.45], [-3.3, 8.68, 52.95], [-4.69, 9.12, 51.95], [-3.75, 11.93, 51.64], [-2.38, 11.43, 50.68], [-4.65, 9.21, 50.08], [-2.89, 9.89, 49.97], [-3.7, 7.45, 49.89], [-4.71, 9.06, 48.16], [-2.76, 5.67, 48.06], [-3.76, 7.28, 48.0], [-4.19, 10.59, 47.32], [-2.82, 10.07, 46.34], [-3.73, 7.39, 46.15], [-5.13, 7.8, 45.18], [-2.8, 10.18, 44.5], [-3.8, 11.79, 44.43], [-1.85, 8.4, 44.34], [-2.86, 10.01, 42.6], [-3.67, 7.54, 42.5], [-4.67, 9.15, 42.43], [-2.34, 11.53, 41.75], [-3.74, 11.94, 40.78], [-4.64, 9.25, 40.59], [-3.28, 8.74, 39.62], [-5.56, 6.51, 38.94], [-3.79, 7.21, 38.87], [-2.76, 10.27, 38.78], [-3.76, 11.88, 37.04], [-1.81, 8.51, 36.95], [-2.81, 10.11, 36.86], [-5.09, 7.89, 36.26], [-3.72, 7.4, 35.3], [-2.78, 10.2, 34.98], [-1.4, 9.73, 33.98], [-3.71, 7.41, 33.49], [-1.93, 8.14, 33.26], [-2.72, 5.77, 33.24]], "relaxed_positions_A": [[0.0, 0.0, 6.77], [0.0, 6.58, 6.88], [-0.0, 2.63, 6.89], [-6.91, 11.51, 8.58], [2.3, 6.9, 8.58], [2.32, 4.6, 10.22], [-2.32, 4.6, 10.21], [0.0, 0.0, 11.86], [0.0, 4.61, 11.86], [0.0, 6.91, 13.51], [0.0, 2.3, 13.51], [2.3, 2.3, 15.14], [2.3, 6.91, 15.14], [2.3, 4.61, 16.77], [-2.3, 4.61, 16.77], [0.0, 0.0, 18.42], [0.0, 4.61, 18.42], [0.0, 6.91, 20.06], [0.0, 2.3, 20.06], [2.3, 2.3, 21.7], [2.3, 6.91, 21.7], [2.3, 4.61, 23.33], [-2.3, 4.61, 23.33], [0.0, 0.0, 24.97], [0.0, 4.61, 24.97], [-0.02, 6.9, 26.61], [0.01, 2.32, 26.61], [2.3, 2.3, 28.26], [-2.32, 2.33, 28.21], [2.62, 4.65, 29.9], [-2.64, 4.58, 29.94], [-0.01, 4.59, 30.2], [-4.61, 4.61, 6.77], [-4.61, 11.19, 6.88], [-4.61, 7.24, 6.89], [-2.3, 6.91, 8.58], [-2.31, 11.51, 8.58], [-2.29, 9.21, 10.22], [-6.93, 9.21, 10.21], [-4.61, 4.61, 11.86], [-4.61, 9.22, 11.86], [-4.61, 11.52, 13.51], [-4.61, 6.91, 13.51], [-2.3, 6.91, 15.14], [-2.3, 11.52, 15.14], [-2.3, 9.22, 16.77], [-6.91, 9.22, 16.77], [-4.61, 4.61, 18.42], [-4.61, 9.22, 18.42], [-4.61, 11.52, 20.06], [-4.61, 6.91, 20.06], [-2.3, 6.91, 21.7], [-2.3, 11.52, 21.7], [-2.3, 9.22, 23.33], [-6.91, 9.22, 23.33], [-4.61, 4.61, 24.97], [-4.61, 9.22, 24.97], [-4.62, 11.51, 26.61], [-4.59, 6.93, 26.61], [-2.3, 6.91, 28.29], [-2.29, 11.5, 28.21], [-1.97, 9.24, 29.94], [-7.23, 9.18, 29.91], [-4.6, 9.23, 30.19], [-1.06, 6.18, 53.71], [-4.61, 4.73, 53.69], [-5.6, 6.38, 53.45], [-0.53, 7.75, 52.95], [-1.92, 8.2, 51.95], [-5.59, 6.4, 51.64], [-4.22, 5.9, 50.68], [-1.89, 8.29, 50.08], [-0.13, 8.97, 49.97], [-0.94, 6.53, 49.89], [-1.94, 8.14, 48.16], [0.01, 4.75, 48.06], [-0.99, 6.36, 47.99], [-1.42, 9.66, 47.31], [-0.06, 9.15, 46.34], [-0.96, 6.47, 46.15], [-2.36, 6.88, 45.18], [-4.64, 4.65, 44.5], [-5.64, 6.26, 44.43], [0.92, 7.48, 44.33], [-0.09, 9.08, 42.6], [-0.91, 6.61, 42.5], [-1.91, 8.23, 42.43], [-4.18, 6.0, 41.75], [-5.58, 6.41, 40.78], [-1.88, 8.33, 40.59], [-0.51, 7.82, 39.62], [-2.79, 5.59, 38.94], [-1.02, 6.28, 38.87], [-4.6, 4.74, 38.77], [-5.61, 6.34, 37.03], [0.95, 7.59, 36.96], [-0.05, 9.19, 36.85], [-2.33, 6.97, 36.25], [-0.95, 6.46, 35.3], [-4.63, 4.67, 34.98], [-3.25, 4.19, 33.97], [-0.95, 6.5, 33.49], [0.82, 7.21, 33.24], [0.03, 4.83, 33.2], [1.71, 5.26, 53.71], [-1.85, 3.81, 53.69], [-2.83, 5.46, 53.45], [2.23, 6.83, 52.95], [0.85, 7.28, 51.95], [-2.83, 5.48, 51.64], [-1.46, 4.98, 50.68], [0.88, 7.37, 50.08], [-1.97, 3.44, 49.97], [1.83, 5.61, 49.89], [0.82, 7.22, 48.16], [2.77, 3.83, 48.06], [1.77, 5.44, 47.99], [-3.27, 4.13, 47.31], [-1.9, 3.62, 46.34], [1.8, 5.55, 46.15], [0.4, 5.95, 45.18], [-1.88, 3.73, 44.5], [-2.88, 5.34, 44.43], [-0.92, 1.95, 44.33], [-1.93, 3.55, 42.6], [1.86, 5.69, 42.5], [0.86, 7.31, 42.43], [-1.42, 5.08, 41.75], [-2.82, 5.49, 40.78], [0.89, 7.41, 40.59], [2.25, 6.9, 39.62], [-0.03, 4.67, 38.94], [1.74, 5.36, 38.87], [-1.84, 3.81, 38.77], [-2.84, 5.42, 37.03], [-0.89, 2.06, 36.96], [-1.89, 3.66, 36.85], [0.44, 6.05, 36.26], [1.81, 5.55, 35.28], [-1.87, 3.74, 34.98], [-0.49, 3.27, 33.99], [1.83, 5.57, 33.46], [-1.01, 1.69, 33.24], [2.81, 3.92, 33.27], [-4.75, 13.55, 53.71], [0.92, 2.89, 53.69], [-0.07, 4.54, 53.45], [0.39, 1.3, 52.95], [-1.0, 1.75, 51.95], [-0.06, 4.55, 51.64], [1.31, 4.06, 50.68], [-0.97, 1.84, 50.08], [0.8, 2.52, 49.97], [-0.02, 0.07, 49.89], [-1.02, 1.69, 48.16], [-3.68, 12.12, 48.06], [-4.68, 13.74, 47.99], [-0.5, 3.21, 47.31], [0.86, 2.7, 46.34], [4.57, 4.62, 46.15], [3.17, 5.03, 45.18], [0.89, 2.8, 44.5], [-0.11, 4.42, 44.43], [-7.38, 10.24, 44.33], [0.83, 2.63, 42.6], [0.01, 0.16, 42.5], [-0.99, 1.78, 42.43], [1.35, 4.16, 41.75], [-0.05, 4.57, 40.78], [-0.96, 1.88, 40.59], [0.41, 1.37, 39.62], [2.74, 3.75, 38.94], [-4.71, 13.66, 38.87], [0.93, 2.89, 38.77], [-0.08, 4.5, 37.04], [-7.34, 10.35, 36.96], [0.87, 2.74, 36.85], [3.2, 5.12, 36.25], [4.58, 4.63, 35.29], [0.89, 2.83, 35.0], [2.28, 2.35, 34.01], [-0.03, 0.04, 33.48], [-7.47, 9.99, 33.29], [-3.65, 12.22, 33.23], [-6.59, 8.02, 53.71], [-5.54, 11.18, 53.69], [2.7, 3.61, 53.45], [-6.06, 9.6, 52.95], [-7.45, 10.05, 51.95], [2.7, 3.63, 51.64], [-5.14, 12.36, 50.68], [-7.42, 10.14, 50.08], [-5.66, 10.82, 49.97], [-6.47, 8.37, 49.89], [-7.47, 9.98, 48.16], [-5.52, 6.59, 48.06], [-6.52, 8.21, 47.99], [2.26, 2.29, 47.31], [-5.59, 11.0, 46.34], [-6.49, 8.31, 46.15], [-7.9, 8.72, 45.18], [-5.56, 11.1, 44.5], [2.66, 3.5, 44.43], [-4.61, 9.32, 44.33], [-5.62, 10.93, 42.6], [-6.44, 8.46, 42.5], [-7.44, 10.07, 42.43], [-5.1, 12.45, 41.75], [2.71, 3.64, 40.78], [-7.41, 10.18, 40.59], [-6.04, 9.66, 39.62], [-3.71, 12.04, 38.94], [-6.55, 8.13, 38.87], [-5.53, 11.19, 38.77], [2.69, 3.58, 37.03], [-4.58, 9.43, 36.96], [-5.58, 11.03, 36.85], [-7.85, 8.81, 36.24], [-6.48, 8.32, 35.28], [-5.54, 11.11, 35.0], [-4.17, 10.65, 33.99], [-6.49, 8.34, 33.46], [-4.69, 9.08, 33.22], [-5.48, 6.7, 33.22], [-3.82, 7.1, 53.71], [-2.77, 10.26, 53.69], [-3.76, 11.91, 53.45], [-3.3, 8.68, 52.95], [-4.69, 9.12, 51.95], [-3.75, 11.93, 51.64], [-2.38, 11.43, 50.68], [-4.65, 9.21, 50.08], [-2.89, 9.89, 49.97], [-3.7, 7.45, 49.89], [-4.71, 9.06, 48.16], [-2.76, 5.67, 48.06], [-3.76, 7.28, 47.99], [-4.19, 10.59, 47.31], [-2.83, 10.07, 46.34], [-3.73, 7.39, 46.15], [-5.13, 7.8, 45.18], [-2.8, 10.18, 44.5], [-3.8, 11.79, 44.43], [-1.85, 8.4, 44.33], [-2.86, 10.01, 42.6], [-3.67, 7.54, 42.5], [-4.67, 9.15, 42.43], [-2.34, 11.53, 41.75], [-3.74, 11.94, 40.78], [-4.64, 9.25, 40.59], [-3.28, 8.74, 39.62], [-5.56, 6.51, 38.94], [-3.79, 7.21, 38.87], [-2.76, 10.27, 38.77], [-3.76, 11.87, 37.03], [-1.81, 8.51, 36.95], [-2.81, 10.11, 36.85], [-5.1, 7.89, 36.25], [-3.72, 7.4, 35.3], [-2.78, 10.2, 34.98], [-1.4, 9.73, 33.98], [-3.71, 7.41, 33.49], [-1.94, 8.14, 33.28], [-2.72, 5.78, 33.25]], "largest_force_eV_per_A": 0.073}, "notes_on_the_results": {"known_limit": "Our DFT code often warns that a k-mesh, which is shifted off Γ, lacks the crystal's symmetry. For 107 bulk crystals with that warning, the HSE06 gaps were within 0.1 eV of VASP's. Its effect on the slabs is untested. ", "warnings": ["HgCdTe₂'s bare levels, and so the dipole, are those of its partly filled plane, and may be far from a real surface's. So may the line-up, where the crystals hardly bond.", "The joined cell has rearranged, moving an atom of Hg in HgCdTe₂ by 1.3 Å, and another search could end elsewhere.", "Alone, the slab of HgCdTe₂ has rearranged, moving an atom of Hg by 1.5 Å, much as in the joined cell. Its bare levels are that slab's, and the work is measured against it."]}, "run_times": ["structure search with the learned potential PET-MAD and D3 (264 atoms): 658 s on 16 vCPUs (Intel Xeon).", "r²SCAN+rVV10 potentials and edges of a bulk crystal in our DFT code, 2 runs (4 to 10 atoms): 4 to 5 s each on 16 vCPUs (AMD EPYC, Intel Xeon).", "HSE06 band edges of a bulk crystal in our DFT code, 2 runs (4 to 10 atoms): 8 to 27 s each on 16 vCPUs (AMD EPYC, Intel Xeon).", "r²SCAN+rVV10 relaxation of a slab in our DFT code, 3 runs (64 to 264 atoms): 141 to 1,364 s each on 16 vCPUs (AMD EPYC, Intel Xeon).", "r²SCAN+rVV10 single point of a slab in our DFT code, 3 runs (64 to 264 atoms): 84 to 584 s each on 16 vCPUs (AMD EPYC)."]}